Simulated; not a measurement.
{"property": "local vibrational modes of a defect", "host": "monoclinic HfO₂", "formula": "HfO2", "defect": "C on a site of O", "symbol": "C_O", "charge": "+4", "space_group_of_the_host": "P2_1/c", "series": ["Local modes of an atom on a site of O in monoclinic HfO₂", "Local modes of C_O in monoclinic HfO₂, by charge", "Local modes of C_O(+4) across hosts"], "method": "Every value is calculated by DFT, and not measured, in the plane-wave PAW program VASP 6.6.1, and is in the meta-GGA r²SCAN unless it's under another method's name. The cell has 96 sites, on the lattice of r²SCAN in our DFT code, with one mean-value k-point, a cutoff of 500 eV and the PAW files C_GW_new, Hf_sv_GW and O_GW_new. Its charge has a uniform background, and its forces no correction for that. Each run began with a rough one in PBEsol, from neutral atoms, whose mismatch in charge can set off a BRMIX warning there. The form and spin that it starts from were the lowest at this charge in HSE06, in a search of many sites, shapes and spins in our DFT code, on an earlier build, in which this charge is stable for some Fermi levels. That leaves out states whose carrier spreads into the host's bands. Such a search misses a lower form in about 4% of cases. r²SCAN relaxed that start, and moved the light atom (C#1) by ±0.02 Å along three axes. The other force constants began as the perfect supercell's in r²SCAN, with guessed springs for new bonds. Those that a local mode needs were then calculated, by further moves along it, until at least 95% of it lay along calculated moves. That analysis is by our own code. To compare methods, the screened hybrid HSE06 and the GGAs PBEsol and RPBE were each set to relax the defect in that cell, and to move it there along the highest of those modes, up to three (only the highest of a degenerate set), allowing for a small change in their shape. All keep that one lattice. Each method's own would change its values. There is no dispersion term, spin–orbit coupling, temperature or zero-point expansion of the lattice.", "lab_check": "For modes of heavier atoms, r²SCAN passed a check against 45 measured lines in semiconductors, with none in an oxide. It found no mode for one. Its harmonic values of the rest were 2.0% off on average and 9% at worst, and its changes between defects in one host were 8% off, with the right sign in 269 of the 270 that were over 3%. HSE06 was about 2% off, and PBEsol and RPBE 3 to 4% too low. Over both H and heavier atoms, 45 isotope shifts were 4.6% off. Most of the measured lines were read in abstracts, reviews and tables, and no mode in a gap of the host's bands was among them.", "known_error": "In 95 defects in oxides, nitrides and other crystals with wide gaps, a cell of about twice this size changed local modes by 0.5% on average and 2.6% at most, but for one that relaxed otherwise. A 2×2×2 k-mesh changed those of about 120 defects by 0.2% on average and 3% at most. Harder PAW files at 950 eV changed 115 defects' modes by 0.5% on average and 7% at most. Moving every atom changed three defects' by at most 0.2%. A mode near a band's edge can count as local in one cell and not in another, and one can be missed if it's weakly localised, above all in a gap, or if it lies mostly on a displaced neighbour. Under 1,000 cm⁻¹ HSE06's values, which come from its forces, are now and then rough. ", "definitions": "A local mode here lies outside the perfect crystal's phonon bands (over 1% above their top, or in a gap and 2.5% clear of them), and has at least 30% of its kinetic energy on the light atoms and their neighbours. The defect's other atoms may have modes of their own, which are given apart, and only where they were calculated and lie over 2% above the bands. The point group is that of the atoms within about 3 Å of the defect, to 0.05 Å. Modes that it makes degenerate are given as one, at their mean, since the cell's shape and its k-points can split them, and can lower the point group too. Wavenumbers are harmonic unless they're called anharmonic, and are for each element's commonest isotope. Whether a mode shows in infrared absorption or Raman scattering isn't calculated. A light atom's force constants and own wavenumbers are with every other atom held, along its three principal axes, and aren't lines of a spectrum. Its quartiles are those of the wavenumbers among which its kinetic energy along that axis is shared once all atoms move. Inside the host's bands these are rough, since they rest mostly on the perfect crystal's force constants, and are no sharp lines. A small v is a vacancy.", "structure_in_r²SCAN": {"shape": "One C lies between the sites, with 2 O at 1.30 to 1.33 Å and 2 Hf at 2.39 to 2.62 Å. A 3-fold site of O is empty, 2.11 Å from the C.", "point_group": "C1", "atoms_Å": {"C#1": "0.000 0.000 0.000", "O#2": "0.179 -0.792 -1.016", "O#3": "0.587 1.167 -0.236", "Hf#4": "-1.417 -0.095 1.923", "Hf#5": "2.283 0.168 -1.276"}, "largest_force_left_eV/Å": 0.008}, "electrons_in_r²SCAN": {"net_spin_μB": 0, "least_gap_within_one_spin_at_the_k_point_eV": 3.42, "energies_of_other_net_spins_above_it_unrelaxed_eV": {"2 μB": 2.74}}, "top_of_the_host's_phonon_bands_in_r²SCAN": "820 cm⁻¹, from the force constants of a perfect cell of 144 sites. Those lack the long-range field of the longest longitudinal optical waves, which may lie higher, or in a gap. Without that field a gap among the optical bands can also close, and a mode in it then isn't listed.", "local_modes": [{"r²SCAN_wavenumber_cm⁻¹": 1311, "degeneracy": 1, "lies": "60% above the host's phonon bands", "motion": "It mainly stretches O#2–C#1.", "shares_of_its_kinetic_energy": {"C#1": 0.61, "O#2": 0.33, "O#3": 0.05}, "moves_for_a_longest_of_1": {"C#1": "-0.37 0.18 0.91", "O#2": "0.10 -0.35 -0.52", "O#3": "0.13 0.19 -0.10"}, "changes_of_bonds_with_those_moves": {"C#1–O#2": 1.51, "C#1–O#3": 0.41, "C#1–Hf#4": -0.95, "C#1–Hf#5": 0.76}, "isotopes_in_r²SCAN": [{"change": "¹³C in place of ¹²C at C#1", "wavenumber_cm⁻¹": 1280, "shift_cm⁻¹": -31.1}, {"change": "¹⁸O in place of ¹⁶O at O#2", "wavenumber_cm⁻¹": 1287, "shift_cm⁻¹": -23.6}], "by_method_cm⁻¹": {"r²SCAN": 1311, "HSE06": 1371, "PBEsol": 1291, "RPBE": 1285}, "methods'_range_as_%_of_their_mean": 6.6}, {"r²SCAN_wavenumber_cm⁻¹": 1176, "degeneracy": 1, "lies": "43% above the host's phonon bands", "motion": "It mainly stretches O#3–C#1.", "shares_of_its_kinetic_energy": {"C#1": 0.67, "O#3": 0.27, "O#2": 0.04}, "moves_for_a_longest_of_1": {"C#1": "-0.42 -0.91 0.00", "O#2": "0.02 0.17 0.12", "O#3": "0.26 0.47 -0.10"}, "changes_of_bonds_with_those_moves": {"C#1–O#2": -0.69, "C#1–O#3": 1.53, "C#1–Hf#4": -0.28, "C#1–Hf#5": 0.42}, "isotopes_in_r²SCAN": [{"change": "¹³C in place of ¹²C at C#1", "wavenumber_cm⁻¹": 1145, "shift_cm⁻¹": -30.8}, {"change": "¹⁸O in place of ¹⁶O at O#3", "wavenumber_cm⁻¹": 1158, "shift_cm⁻¹": -17.8}], "by_method_cm⁻¹": {"r²SCAN": 1176, "HSE06": 1245, "PBEsol": 1174, "RPBE": 1152}, "methods'_range_as_%_of_their_mean": 7.9}, {"r²SCAN_wavenumber_cm⁻¹": 858, "degeneracy": 1, "lies": "5% above the host's phonon bands, but so near them that the longest longitudinal optical waves, which the cell lacks, may reach it", "shares_of_its_kinetic_energy": {"O#2": 0.44, "O#3": 0.4, "C#1": 0.12}, "moves_for_a_longest_of_1": {"C#1": "0.34 0.06 -0.50", "O#2": "-0.37 -0.93 -0.09", "O#3": "0.04 0.78 0.55"}, "changes_of_bonds_with_those_moves": {"C#1–O#2": 0.18, "C#1–O#3": 0.31, "C#1–Hf#4": 0.62, "C#1–Hf#5": -0.55}, "isotopes_in_r²SCAN": [{"change": "¹³C in place of ¹²C at C#1", "wavenumber_cm⁻¹": 854, "shift_cm⁻¹": -4.4}], "by_method_cm⁻¹": {"r²SCAN": 858, "HSE06": 871, "PBEsol": 832, "RPBE": 839}, "methods'_range_as_%_of_their_mean": 4.5}], "light_atoms_in_r²SCAN": [{"atom": "C#1", "neighbours_Å": {"O#2": 1.3, "O#3": 1.327, "Hf#4": 2.391, "Hf#5": 2.621}, "principal_axes": [{"axis": "-0.43 0.08 0.90", "force_constant_eV/Å²": 51.6, "own_wavenumber_cm⁻¹": 1081, "quartiles_cm⁻¹": [590, 1310, 1310]}, {"axis": "0.41 0.91 0.11", "force_constant_eV/Å²": 43.2, "own_wavenumber_cm⁻¹": 989, "quartiles_cm⁻¹": [410, 1180, 1180]}, {"axis": "0.81 -0.41 0.42", "force_constant_eV/Å²": 11.9, "own_wavenumber_cm⁻¹": 519, "quartiles_cm⁻¹": [420, 560, 590]}]}], "bonds_by_method_Å": {"mean from C#1 to O#2 and O#3": {"r²SCAN": 1.314, "HSE06": 1.304, "PBEsol": 1.318, "RPBE": 1.323}}, "host_crystal": {"primitive_cell_Å": ["5.1136 0.0000 -0.0068", "0.0000 5.1816 0.0000", "-0.8647 0.0000 5.2237"], "supercell_matrices": {"96 sites": [[0, 0, -2], [2, 0, 1], [-1, -2, 0]]}}, "run_times": ["r²SCAN relaxation, force constants and local modes, in VASP, in the small cell (96 atoms): 4,720 s on 16 vCPUs (Intel Xeon).", "HSE06 relaxation and displacements, in VASP, in the small cell (96 atoms): 7,816 s on 32 vCPUs (AMD EPYC).", "PBEsol relaxation and displacements, in VASP, in the small cell (96 atoms): 1,750 s on 16 vCPUs (Intel Xeon).", "RPBE relaxation and displacements, in VASP, in the small cell (96 atoms): 2,135 s on 16 vCPUs (AMD EPYC).", "r²SCAN single point at another spin, in VASP, in the small cell (96 atoms): 255 s on 32 vCPUs (AMD EPYC)."]}